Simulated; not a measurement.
{"reaction": "CuI + SiCl3 → Cu + SiCl3I", "what": "Abstraction in the gas: SiCl3 takes I from Cu.", "about": "One reaction of two uncharged molecules in the gas. The first is a precursor for atomic layer or chemical vapour deposition, a fragment of one or the product of its earlier exchanges, and the other a co-reactant, etchant, by-product or radical that it may meet. Such reactions run where doses overlap, and are only analogues of those on a surface. The reaction was listed by rule, so the same pair may react faster in another way, and its molecules may never have been made. Each is taken as a monomer, though some, such as BH3 and many of Al's, dimerise. Formulas show which atoms are joined, and no multiple bonds.", "method": {"program": "PySCF 2.15.1, in Gaussian basis sets with density fitting. Elements beyond Kr have scalar-relativistic core potentials, and lighter ones no relativity.", "search": "The learned potential OrbMol-v2 searched each molecule's shapes, conformers and spins. It sought the path from random guesses with the bonds half made, and by drawing the free molecules together, and followed each saddle down on both sides. Isomers of one complex are taken to interconvert freely.", "structures": "The lowest few forms of each molecule and the lowest path's saddles were relaxed in ωB97X-D3(BJ), in def2-TZVP with def2-SVP on C and H. So were that path's intermediates, and the reactants' complex and the deepest one where the potential binds them by over 34 kJ/mol, in one whole spin. That functional also gave the harmonic vibrations (by finite differences), the dipoles, the Mayer bond orders and the Hirshfeld charges, whose free atoms are spherical, spin-restricted Hartree–Fock ones.", "energies": "Single points on those structures in def2-TZVPD, with no counterpoise correction. ωB97M-V is the main method, and each molecule has the spin that is lowest in it. Open shells are unrestricted, and so is a singlet saddle, pair's complex or molecule with a partly filled d shell, where ωB97X-D3(BJ) finds that lower. Those states were tested for stability only in that functional, from which the others start. The d⁰ molecules of Cr, Ru and Os were tested too, unless a doubt says otherwise, but are taken as open shells only where all four functionals prefer that by 8 kJ/mol or more, since exact exchange favours it. Other singlet molecules are restricted and untested. r²SCAN has no exact exchange, and usually puts barriers too low. Spin–orbit coupling is left out, but for the levels of free O, OH and halogen atoms, which are from separate first-order PBE0 runs in our DFT code.", "CCSD(T)": "On restricted Hartree–Fock orbitals with a frozen core, in def2-TZVPP, plus MP2's change on going to def2-QZVPP. It isn't extrapolated to a complete basis. Transition metals' outer s and p shells, and the d shells of Ga to Br and In to I, are correlated in these valence bases with no counterpoise correction, which overbinds their saddles and complexes (by up to 26 kJ/mol, or 39%, in a few tests in MP2).", "thermal_terms": "Ideal gases at 1 bar, of rigid rotors with unscaled harmonic vibrations, each in one conformer. The entropy of modes under about 100 cm⁻¹ is damped by Grimme's formula. All the methods share these terms.", "rates": "Transition-state theory from the free reactants over each saddle, with Eckart's tunnelling. That is in series with their meeting, as hard spheres 5 Å across, and with the products' parting, by detailed balance with such a meeting (or for a single product, with its falling apart at kT/h). They're forward rates, in the limit of high pressure, with any complex in a steady state. An error of 10 kJ/mol changes one eightfold at 300 °C. The shared entropies' error can be tenfold too, and isn't in the spread."}, "known_errors": ["Against measurements on small molecules, ωB97M-V missed three of our five marks. Its reaction enthalpies are off by 7 kJ/mol on average (8%) in 27 cases with no transition metal, which passed, and by 20 (24%) in 14 with one, which missed. Its 16 rates of abstraction are off threefold on average, which passed. Its 12 other rates are off twentyfold, and their changes between like cases by 106%, which missed. The worst are its only two of transition metals: Ti(NMe2)4 with NH3 is ten million times too slow, for no known reason, and Fe(CO)4 with H2, which changes spin, 20,000 times too fast. Its 20 activation energies are off by 7 kJ/mol (42%), which missed. In that order CCSD(T), which lacks that Ti case, is off by 6%, 16%, elevenfold, eightfold and 21%. Four more cases have no calculated rate. Nearly all the rates are of silanes and germanes, and none is of Mo, W, Ru, Rh or Ir, nor of an exchange between centres, a silylation, an addition to an oxo or a transfer of O.", "In 47 random cases with a rate, most of them small, a separate search from other random starts gave one over ten times higher in 1 (2%), by 300,000 times, and over ten times lower in 2.", "DFT refines only the potential's lowest saddle for a stage, unless that fails. "], "molecules": {"CuI": {"spin": "singlet", "reacting_bonds": ["Cu–I 2.37 Å, order 1.04"], "charges_e": ["Cu +0.36"], "dipole_D": 5.15, "symmetry_number": 1}, "SiCl3": {"spin": "doublet", "dipole_D": 0.59, "symmetry_number": 3}, "Cu": {"spin": "doublet", "dipole_D": 0.0, "symmetry_number": 1}, "SiCl3I": {"spin": "singlet", "reacting_bonds": ["Si–I 2.39 Å, order 1.24"], "charges_e": ["Si +0.29"], "dipole_D": 0.48, "symmetry_number": 3}}, "reaction_enthalpy_at_298_K_kJ_mol": {"ωB97M-V": -30.5, "PW6B95-D3(BJ)": -31.4, "PBE0-D3(BJ)": -32.3, "r²SCAN-D4": -16.6, "CCSD(T)": -28.5, "range": "15.7 kJ/mol, 56% of their mean size", "signs": "agree"}, "of_which_zero_point_kJ_mol": 2.5, "reaction_entropy_at_298_K_J_mol_K": -46.9, "ωB97M-V_reaction_free_energy_at_1_bar_kJ_mol": {"100 °C": -12.8, "200 °C": -8.0, "300 °C": -3.3, "400 °C": 1.3}, "paths": [{"whole_spin": "doublet", "tries": 264, "path": "The lowest found. A lower one may exist.", "stages": [{"saddle_between": "the reactants' complex and the products' complex, by descents in DFT", "imaginary_mode_cm-1": "89i", "enthalpy_over_the_free_reactants_at_298_K_kJ_mol": {"ωB97M-V": -29.7, "PW6B95-D3(BJ)": -42.1, "PBE0-D3(BJ)": -41.5, "r²SCAN-D4": -51.2, "CCSD(T)": -33.8, "range": "21.5 kJ/mol, 54% of their mean size", "signs": "agree"}, "of_which_zero_point_kJ_mol": 2.1, "entropy_at_298_K_J_mol_K": -158.7, "parting": ["Cu–I 2.71 Å, order 0.34"], "forming": ["Si–I 2.46 Å, order 1.01"], "other_bonds_between_the_two": ["Cu–Si 2.53 Å, order 0.37"], "charge_on_the_first_reactants_atoms_e": 0.07, "spin_on_them": 0.8, "structure_Å": "Cu 0.00 0.00 0.00; I 1.59 -1.93 1.05; Cl 1.27 -0.94 -2.63; Si 0.55 -2.17 -1.17; Cl 1.25 -4.02 -1.72; Cl -1.47 -2.42 -1.18"}], "lowest_complexes_found": [{"what": "the reactants' complex", "enthalpy_over_the_free_reactants_at_298_K_kJ_mol": {"ωB97M-V": -110.4, "PW6B95-D3(BJ)": -117.1, "PBE0-D3(BJ)": -119.0, "r²SCAN-D4": -151.1, "range": "40.7 kJ/mol, 33% of their mean size", "signs": "agree"}, "entropy_at_298_K_J_mol_K": -140.9, "parting": ["Cu–I 2.38 Å, order 1.09"], "forming": ["Si–I 4.24 Å, order 0.08"], "other_bonds_between_the_two": ["Cu–Cl 2.35 Å, order 0.43", "Cu–Si 2.28 Å, order 0.66"], "charge_on_the_first_reactants_atoms_e": 0.01, "spin_on_them": 0.46}]}], "rates": {"°C": [100, 200, 300, 400], "log10_rate_constant_cm3_per_molecule_and_s": {"ωB97M-V": [-10.7, -11.4, -11.9, -12.3], "PW6B95-D3(BJ)": [-9.7, -10.2, -10.8, -11.3], "PBE0-D3(BJ)": [-9.7, -10.2, -10.9, -11.3], "r²SCAN-D4": [-9.9, -10.2, -10.6, -10.9], "CCSD(T)": [-10.2, -11.0, -11.6, -11.9], "range": [1.0, 1.2, 1.3, 1.4]}, "ωB97M-V_log10_chance_per_collision": [-1.1, -1.9, -2.4, -2.8], "ωB97M-V_limited_at_300_°C_by": "a saddle", "ωB97M-V_tunnelling_factor_at_the_highest_saddle": [1.0, 1.0, 1.0, 1.0]}, "doubts": ["Some of these results are doubtful; see the notes after them."], "notes_on_the_results": {"doubts": ["Its highest saddle lies below the free reactants in electronic energy, where transition-state theory overstates the rate. No barrier was sought on the way into the complex before it."]}, "run_times": ["search over shapes, conformers and spins, with the learned potential OrbMol-v2, 3 runs (2 to 5 atoms): 12 to 13 s each on 4 vCPUs (AMD EPYC).", "ωB97X-D3(BJ) relaxations and vibrations, and single points in four functionals, in PySCF, 2 runs (1 to 2 atoms): 8 to 67 s each on 16 vCPUs (AMD EPYC).", "ωB97X-D3(BJ) relaxations and vibrations, and single points in four functionals, in PySCF (4 atoms): 217 s on 4 vCPUs (AMD EPYC).", "ωB97X-D3(BJ) relaxations and vibrations, and single points in four functionals, in PySCF (5 atoms): 157 s on 8 vCPUs (AMD EPYC).", "search for a reaction's path, with the learned potential OrbMol-v2, 2 runs (6 atoms): 117 to 282 s each on 16 vCPUs (AMD EPYC).", "ωB97X-D3(BJ) saddle search and vibrations, and single points in four functionals, in PySCF (6 atoms): 2,745 s on 8 vCPUs (AMD EPYC).", "ωB97X-D3(BJ) relaxation of a complex, its vibrations, and single points in four functionals, in PySCF (6 atoms): 965 s on 8 vCPUs (Intel Xeon).", "CCSD(T) in a triple-zeta basis, and MP2 in that and a quadruple-zeta one, in PySCF (6 atoms): 7,650 s on 16 vCPUs (AMD EPYC).", "CCSD(T) in a triple-zeta basis, and MP2 in that and a quadruple-zeta one, in PySCF, 2 runs (1 to 2 atoms): 23 to 81 s each on 4 vCPUs (AMD EPYC).", "CCSD(T) in a triple-zeta basis, and MP2 in that and a quadruple-zeta one, in PySCF, 2 runs (4 to 5 atoms): 302 to 537 s each on 8 vCPUs (AMD EPYC)."]}